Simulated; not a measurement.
{"material": "Cmcm ZrSi₂(021) on Pnnm RuSb₂(010)", "family": "metals on semiconductors and insulators", "design": {"substrate": "RuSb2", "film": "ZrSi2", "fit": 1}, "method": "One abrupt interface between two stoichiometric slabs in vacuum, at 0 K, with the film strained to the substrate. Indices are on the axes of each space group's standard setting. Each crystal was relaxed beforehand in r²SCAN+rVV10 in VASP. The learned potential PET-MAD ranked its faces and endings, and with D3 chose the arrangement, and but for magnetic metals and some other magnets set the film's thinning and inner displacements and each slab's far face, which DFT holds as they are. r²SCAN+rVV10 in our DFT code (PAW, 480 eV, dipole correction) relaxed up to 6 Å on each side of the interface, and the same atoms of each slab alone, for up to three pairs of endings. The values are those of the pair with the highest work of separation less the cost of its two cuts, which is the potential's less what the bare slabs gain in DFT. Band edges are those of the unstrained bulk crystals in HSE06, plus any spin–orbit shift from r²SCAN in VASP, lined up by the atoms' potentials in each slab's middle, and followed to the interface along any field there.", "check_against_measurements": {"summary": "The barriers were compared with published measurements on 249 pairs, whatever face was measured and with a pair's two barriers related by its measured gap, and were 0.45 eV off for electrons and 0.53 for holes (root mean square), with the largest misses on wide gaps. Their differences between two substrates under one metal beat predicting none, though for electrons only narrowly without the gaps of over 5 eV, but those between two metals on one substrate didn't: they were 0.44 eV off against 0.38, though 70% of those measured at 0.2 eV or more had the right sign. The works were compared with those of 62 pairs, mostly from liquid drops on ceramics or glass and then raised by 28% (the median by which the solid metals' calculated surface energies exceed their liquids' measured surface tensions), and were 0.76 J/m² too high on average, most of all on nitrides, SiC and diamond, and their differences were worse than predicting none (1.04 against 0.54 J/m²). The dipole is unchecked. Where two metals' barriers were calculated to differ by 0.65 eV or more, the measured difference was typically a third of that, so a ranking of metals is the calculation's, and may not hold in real contacts. The 25 electron barriers that were calculated at 0.6 eV or less, with 1.5 eV or more for holes, were 0.5 eV too low on average. About a fifth of the library was added after this comparison: most of its magnets, ordered alloys and semimetals, every crystal of over 24 atoms, and those with Pr, Nd or a noble gas. Eleven electron barriers with those metals, seven of them Cr's, were then 0.77 eV off, or 0.43 without Cr on BN, which was 2.2 eV too low. Three more were stopped unfinished.", "properties": {"electron barrier": {"bar": "missed, with an error in a change of substrate of 0.63 eV, against a bar of 0.40 and 1.31 for predicting no change", "least_change_taken_as_resolved": "0.65 eV"}, "hole barrier": {"bar": "missed, with an error in a change of substrate of 0.80 eV, against a bar of 0.40 and 1.71 for predicting no change", "least_change_taken_as_resolved": "0.8 eV"}}, "failed": {"a barrier's change between two metals on one substrate": "an error of 0.44 eV, against a bar of 0.40 and 0.38 for predicting no change", "work of separation": "an error in a change of 1.04 J/m², against a bar of 0.45 and 0.54 for predicting no change"}}, "known_limit": "Against measurements of liquid metals on crystals with a gap, this method's works of separation did worse than predicting no change. They are those of ideal, clean faces, and can be many times the measured ones, above all on diamond, SiC and nitrides.", "warnings": ["Nothing tests how far the two crystals would react in time, or whether this interface could be grown. Other faces, endings or oxygen contents can give very different values."], "caution": "Some of these results are doubtful; see the notes after them.", "substrate": {"formula": "RuSb2", "space_group": "Pnnm", "lattice_lengths_A": [5.96, 6.696, 3.201], "face": "(010)", "cells_in_the_ending": 1, "outer_planes_before_relaxing": "Sb, Ru at 0.9 Å, Sb at 1.9 Å", "on_the_relaxed_bare_face": "each element's outermost atom lies at a depth of 0.0 Å for Sb and 1.1 Å for Ru", "hse06_gap_eV": 0.52, "r2scan_rvv10_gap_without_spin_orbit_coupling_eV": 0.17, "spin_orbit_coupling_included": true, "bare_ionisation_energy_eV": 5.33, "bare_electron_affinity_eV": 4.81}, "film": {"formula": "ZrSi2", "space_group": "Cmcm", "lattice_lengths_A": [3.682, 14.811, 3.664], "face": "(021)", "cells_in_the_ending": 1, "outer_planes_before_relaxing": "Si, Si at 0.3 Å, Zr₂ at 1.2 Å, Si at 2.0 Å", "on_the_relaxed_bare_face": "each element's outermost atom lies at a depth of 0.0 Å for Si and 1.1 Å for Zr", "note": "The lattice lengths are the unstrained crystal's, and the bare levels the strained film's.", "bare_work_function_eV": 4.93}, "fit": "3 cells of ZrSi₂(021) on 5 of RuSb₂(010), with [11-2] along [10-2], in 95.4 Å² and 177 atoms; the film is strained by +4.8% and −0.2% in the plane and −0.9% along its normal", "values": {"electron_barrier_eV": -0.1, "hole_barrier_eV": 0.62, "work_of_separation_J_per_m2": 1.56, "shortest_distance_across_A": 2.35, "interface_dipole_eV": 0.22}, "standard_errors": {"electron_barrier_eV": 0.2, "hole_barrier_eV": 0.2, "interface_dipole_eV": 0.2}, "definitions": {"electron_barrier_eV": "The substrate's conduction edge less the Fermi level.", "hole_barrier_eV": "The Fermi level less the substrate's valence edge.", "work_of_separation_J_per_m2": "The energy to part the interface into two relaxed slabs, with the film still strained.", "shortest_distance_across_A": "The shortest distance between an atom of the substrate and one of the film.", "interface_dipole_eV": "How far joining raises the film's levels against the substrate's, from where a common vacuum level puts them.", "standard_errors": "Rough allowances for tied endings, a field in a slab, charge in r²SCAN's bands or a semimetal's gap on the k-mesh. They aren't statistical, and leave out the method's own error."}, "search": ["the learned potential PET-MAD, with D3's dispersion, relaxed 32 placings, and has a work of separation of 1.80 J/m² for this one", "RuSb₂ ends, before relaxing and in one cell of its face, in Sb, Ru at 0.9 Å, Sb at 1.9 Å", "ZrSi₂ ends, before relaxing and in one cell of its face, in Si, Si at 0.3 Å, Zr₂ at 1.2 Å, Si at 2.0 Å"], "other_endings": [], "bonding": "shortest distance across 2.35 Å (Si–Ru, the film's atom first); contacts within 1.17 times their covalent radii and 0.7 Å of both atoms' shortest: Si–Ru 5.2 per nm² at 2.35–2.71 Å, Si–Sb 6.3 per nm² at 2.51–2.87 Å, Zr–Sb 5.2 per nm² at 2.90–3.21 Å", "structure": {"cell_A": [[-6.402, 5.96, 0.0], [-9.604, -5.96, 0.0], [0.0, 0.0, 50.4]], "symbols": "Sb Ru Sb Sb Ru Sb Sb Ru Sb Sb Ru Sb Sb Ru Sb Sb Ru Sb Sb Ru Sb Sb Ru Sb Sb Ru Sb Sb Ru Sb Sb Ru Sb Sb Ru Sb Sb Ru Sb Sb Ru Sb Sb Ru Sb Sb Ru Sb Sb Ru Sb Sb Ru Sb Sb Ru Sb Sb Ru Sb Sb Ru Sb Sb Ru Sb Sb Ru Sb Sb Ru Sb Sb Ru Sb Sb Ru Sb Sb Ru Sb Sb Ru Sb Sb Ru Sb Sb Ru Sb Sb Ru Sb Sb Ru Sb Sb Ru Sb Sb Ru Sb Sb Ru Sb Si Si Zr Zr Si Si Si Si Zr Zr Si Si Si Si Zr Zr Si Si Si Si Zr Zr Si Si Si Si Zr Zr Si Si Si Si Zr Zr Si Si Si Si Zr Zr Si Si Si Si Zr Zr Si Si Si Si Zr Zr Si Si Si Si Zr Zr Si Si Si Si Zr Zr Si Si Si Si Zr Zr Si Si", "substrate_atoms": 105, "positions_from_the_learned_potential_A": [[-4.8, -1.86, 7.52], [-12.8, -0.08, 8.66], [-11.2, 1.88, 9.44], [-6.4, -1.1, 10.96], [-11.21, 2.97, 11.88], [-12.8, 1.08, 12.83], [-4.8, -1.9, 14.28], [-12.8, 0.0, 15.23], [-11.2, 1.9, 16.18], [-6.4, -1.08, 17.63], [-4.8, -2.98, 18.58], [-12.8, 1.08, 19.53], [-4.8, -1.9, 20.98], [-12.8, 0.0, 21.93], [-11.2, 1.9, 22.87], [-6.4, -1.08, 24.33], [-4.81, -2.95, 25.3], [-12.8, 1.09, 26.21], [-4.83, -1.59, 27.58], [-12.83, 0.12, 28.65], [-11.14, 2.13, 29.25], [-8.0, 4.1, 7.52], [-9.6, -0.08, 8.66], [-8.0, 1.88, 9.44], [-3.2, -1.1, 10.96], [-8.01, 2.97, 11.88], [-9.6, 1.08, 12.83], [-8.0, 4.06, 14.28], [-9.6, 0.0, 15.23], [-8.0, 1.9, 16.18], [-3.2, -1.08, 17.63], [-8.0, 2.98, 18.58], [-9.6, 1.08, 19.53], [-8.0, 4.06, 20.98], [-9.6, 0.0, 21.93], [-8.0, 1.9, 22.87], [-3.2, -1.08, 24.33], [-8.0, 2.96, 25.26], [-9.63, 1.09, 26.25], [-7.88, 4.11, 27.53], [-9.71, 0.02, 28.87], [-7.97, 2.06, 29.47], [-4.8, 4.1, 7.52], [-6.4, -0.08, 8.66], [-4.8, 1.88, 9.44], [-6.4, 4.86, 10.96], [-4.8, 2.97, 11.88], [-6.4, 1.08, 12.83], [-4.8, 4.06, 14.28], [-6.4, 0.0, 15.23], [-4.8, 1.9, 16.18], [-6.4, 4.87, 17.63], [-4.8, 2.98, 18.58], [-6.4, 1.08, 19.53], [-4.8, 4.06, 20.98], [-6.4, 0.0, 21.93], [-4.8, 1.9, 22.87], [-6.4, 4.87, 24.33], [-4.79, 2.96, 25.3], [-6.42, 1.06, 26.24], [-4.72, 4.08, 27.66], [-6.6, -0.01, 28.75], [-4.71, 1.7, 29.28], [-11.21, -1.86, 7.52], [-3.2, -0.08, 8.66], [-11.2, -4.08, 9.44], [-12.81, -1.1, 10.96], [-11.21, -2.99, 11.88], [-3.2, 1.08, 12.83], [-11.2, -1.9, 14.28], [-3.2, 0.0, 15.23], [-11.2, -4.06, 16.18], [-12.8, -1.08, 17.63], [-11.2, -2.98, 18.58], [-3.2, 1.08, 19.53], [-11.2, -1.9, 20.98], [-3.2, 0.0, 21.93], [-11.2, -4.06, 22.87], [-12.8, -1.08, 24.33], [-11.21, -2.96, 25.31], [-3.15, 1.06, 26.24], [-11.26, -1.84, 27.75], [-2.93, -0.16, 28.72], [-11.13, -4.1, 29.61], [-8.0, -1.86, 7.52], [-6.4, 5.88, 8.66], [-8.0, -4.08, 9.44], [-9.61, -1.1, 10.96], [-8.01, -2.99, 11.88], [-9.6, -4.87, 12.83], [-8.0, -1.9, 14.28], [0.0, 0.0, 15.23], [-8.0, -4.06, 16.18], [-9.6, -1.08, 17.63], [-8.0, -2.98, 18.58], [-9.6, -4.87, 19.53], [-8.0, -1.9, 20.98], [0.0, 0.0, 21.93], [-8.0, -4.06, 22.87], [-9.6, -1.08, 24.33], [-8.01, -2.95, 25.26], [-9.6, -4.87, 26.15], [-8.11, -1.69, 27.56], [-15.94, -0.03, 28.55], [-8.14, -3.9, 29.16], [-6.65, -0.49, 42.88], [-8.96, 2.73, 42.41], [-4.05, -0.99, 41.81], [-6.11, 2.01, 41.65], [-7.73, 4.3, 40.98], [-6.54, -0.65, 40.57], [-7.83, 1.17, 39.66], [-3.41, -1.9, 39.23], [-4.97, 0.37, 38.58], [-7.1, 3.43, 38.32], [-5.47, -2.24, 37.66], [-7.44, 0.67, 37.31], [-8.74, 2.49, 36.37], [-4.31, -0.56, 36.02], [-5.91, 1.69, 35.35], [-11.18, 2.79, 35.08], [-6.37, -0.94, 34.41], [-8.4, 2.02, 34.06], [-9.62, 3.82, 32.98], [-5.25, 0.73, 32.78], [-6.9, 3.04, 32.16], [-5.67, -1.92, 31.81], [-7.12, 0.22, 31.19], [-3.08, -1.84, 30.54], [-3.45, 1.5, 42.88], [-5.76, 4.72, 42.41], [-10.45, -4.96, 41.81], [-12.51, -1.96, 41.65], [-14.13, 0.33, 40.98], [-3.34, 1.34, 40.57], [-4.63, 3.15, 39.66], [-0.21, 0.08, 39.23], [-11.37, -3.6, 38.58], [-13.5, -0.55, 38.32], [-2.27, -0.26, 37.66], [-4.24, 2.65, 37.31], [-5.54, 4.47, 36.37], [-10.72, -4.53, 36.02], [-12.29, -2.23, 35.36], [-8.03, 4.77, 35.07], [-3.17, 1.11, 34.47], [-5.18, 3.97, 34.09], [-6.42, 5.74, 33.04], [-11.58, -3.11, 32.81], [-13.23, -0.92, 32.22], [-2.45, 0.27, 31.95], [-4.15, 2.48, 31.6], [-6.06, 5.19, 30.75], [-9.85, -2.47, 42.88], [-12.16, 0.74, 42.41], [-7.25, -2.97, 41.81], [-9.31, 0.02, 41.65], [-10.93, 2.32, 40.98], [-9.74, -2.64, 40.57], [-11.03, -0.82, 39.66], [-6.61, -3.89, 39.23], [-8.17, -1.61, 38.58], [-10.3, 1.44, 38.32], [-8.67, -4.23, 37.66], [-10.64, -1.32, 37.31], [-11.95, 0.5, 36.37], [-7.52, -2.55, 36.02], [-9.07, -0.27, 35.33], [-14.43, 0.78, 35.09], [-9.57, -2.87, 34.45], [-11.52, 0.06, 34.04], [-12.91, 1.88, 33.16], [-8.44, -1.21, 32.68], [-9.99, 1.14, 32.03], [-9.03, -3.85, 31.91], [-10.24, -1.35, 31.01], [-12.84, 1.27, 30.91]], "relaxed_positions_A": [[-4.8, -1.86, 7.52], [-12.8, -0.08, 8.66], [-11.2, 1.88, 9.44], [-6.4, -1.1, 10.96], [-11.21, 2.97, 11.88], [-12.8, 1.08, 12.83], [-4.8, -1.9, 14.28], [-12.8, 0.0, 15.23], [-11.2, 1.9, 16.18], [-6.4, -1.08, 17.63], [-4.8, -2.98, 18.58], [-12.8, 1.08, 19.53], [-4.8, -1.9, 20.98], [-12.8, 0.0, 21.93], [-11.2, 1.9, 22.87], [-6.4, -1.08, 24.33], [-4.8, -2.96, 25.28], [-12.81, 1.11, 26.21], [-4.84, -1.65, 27.58], [-12.86, 0.13, 28.65], [-11.11, 2.11, 29.3], [-8.0, 4.1, 7.52], [-9.6, -0.08, 8.66], [-8.0, 1.88, 9.44], [-3.2, -1.1, 10.96], [-8.01, 2.97, 11.88], [-9.6, 1.08, 12.83], [-8.0, 4.06, 14.28], [-9.6, 0.0, 15.23], [-8.0, 1.9, 16.18], [-3.2, -1.08, 17.63], [-8.0, 2.98, 18.58], [-9.6, 1.08, 19.53], [-8.0, 4.06, 20.98], [-9.6, 0.0, 21.93], [-8.0, 1.9, 22.87], [-3.2, -1.08, 24.33], [-8.01, 2.98, 25.26], [-9.63, 1.1, 26.27], [-7.9, 4.13, 27.53], [-9.7, 0.02, 28.83], [-7.93, 2.06, 29.49], [-4.8, 4.1, 7.52], [-6.4, -0.08, 8.66], [-4.8, 1.88, 9.44], [-6.4, 4.86, 10.96], [-4.8, 2.97, 11.88], [-6.4, 1.08, 12.83], [-4.8, 4.06, 14.28], [-6.4, 0.0, 15.23], [-4.8, 1.9, 16.18], [-6.4, 4.87, 17.63], [-4.8, 2.98, 18.58], [-6.4, 1.08, 19.53], [-4.8, 4.06, 20.98], [-6.4, 0.0, 21.93], [-4.8, 1.9, 22.87], [-6.4, 4.87, 24.33], [-4.79, 2.97, 25.3], [-6.43, 1.08, 26.24], [-4.74, 4.12, 27.66], [-6.58, -0.02, 28.75], [-4.75, 1.77, 29.28], [-11.21, -1.86, 7.52], [-3.2, -0.08, 8.66], [-11.2, -4.08, 9.44], [-12.81, -1.1, 10.96], [-11.21, -2.99, 11.88], [-3.2, 1.08, 12.83], [-11.2, -1.9, 14.28], [-3.2, 0.0, 15.23], [-11.2, -4.06, 16.18], [-12.8, -1.08, 17.63], [-11.2, -2.98, 18.58], [-3.2, 1.08, 19.53], [-11.2, -1.9, 20.98], [-3.2, 0.0, 21.93], [-11.2, -4.06, 22.87], [-12.8, -1.08, 24.33], [-11.21, -2.96, 25.31], [-3.17, 1.08, 26.25], [-11.25, -1.84, 27.77], [-2.99, -0.14, 28.72], [-11.19, -4.09, 29.64], [-8.0, -1.86, 7.52], [-6.4, 5.88, 8.66], [-8.0, -4.08, 9.44], [-9.61, -1.1, 10.96], [-8.01, -2.99, 11.88], [-9.6, -4.87, 12.83], [-8.0, -1.9, 14.28], [0.0, 0.0, 15.23], [-8.0, -4.06, 16.18], [-9.6, -1.08, 17.63], [-8.0, -2.98, 18.58], [-9.6, -4.87, 19.53], [-8.0, -1.9, 20.98], [0.0, 0.0, 21.93], [-8.0, -4.06, 22.87], [-9.6, -1.08, 24.33], [-8.01, -2.95, 25.26], [-9.61, -4.86, 26.16], [-8.1, -1.68, 27.55], [-15.97, 0.02, 28.58], [-8.14, -3.88, 29.16], [-6.63, -0.53, 42.94], [-8.94, 2.69, 42.46], [-4.02, -1.03, 41.87], [-6.08, 1.97, 41.7], [-7.7, 4.26, 41.03], [-6.51, -0.69, 40.63], [-7.81, 1.12, 39.71], [-3.39, -1.95, 39.29], [-4.95, 0.33, 38.63], [-7.07, 3.38, 38.38], [-5.44, -2.29, 37.72], [-7.42, 0.63, 37.37], [-8.72, 2.44, 36.42], [-4.29, -0.6, 36.08], [-5.88, 1.66, 35.4], [-11.16, 2.75, 35.12], [-6.34, -0.96, 34.43], [-8.38, 1.99, 34.1], [-9.56, 3.75, 33.0], [-5.23, 0.69, 32.79], [-6.84, 3.01, 32.16], [-5.62, -1.98, 31.82], [-7.12, 0.2, 31.21], [-3.09, -1.81, 30.49], [-3.43, 1.46, 42.94], [-5.74, 4.68, 42.46], [-10.42, -5.0, 41.87], [-12.48, -2.01, 41.7], [-14.11, 0.29, 41.03], [-3.31, 1.3, 40.63], [-4.6, 3.11, 39.71], [-0.19, 0.04, 39.29], [-11.35, -3.64, 38.63], [-13.47, -0.59, 38.38], [-2.24, -0.3, 37.72], [-4.22, 2.61, 37.37], [-5.52, 4.43, 36.42], [-10.69, -4.58, 36.08], [-12.28, -2.26, 35.42], [-8.0, 4.72, 35.11], [-3.14, 1.08, 34.52], [-5.17, 3.94, 34.14], [-6.38, 5.69, 33.08], [-11.55, -3.12, 32.84], [-13.21, -0.94, 32.25], [-2.44, 0.24, 32.0], [-4.09, 2.48, 31.6], [-6.05, 5.17, 30.77], [-9.83, -2.52, 42.94], [-12.14, 0.7, 42.46], [-7.22, -3.02, 41.87], [-9.28, -0.02, 41.7], [-10.91, 2.27, 41.03], [-9.72, -2.68, 40.63], [-11.01, -0.86, 39.71], [-6.59, -3.93, 39.29], [-8.15, -1.66, 38.63], [-10.27, 1.4, 38.38], [-8.64, -4.27, 37.72], [-10.62, -1.36, 37.37], [-11.92, 0.46, 36.42], [-7.49, -2.59, 36.08], [-9.05, -0.3, 35.37], [-14.4, 0.76, 35.13], [-9.54, -2.89, 34.49], [-11.52, 0.02, 34.11], [-12.86, 1.83, 33.18], [-8.44, -1.25, 32.71], [-10.0, 1.06, 32.12], [-9.0, -3.89, 31.94], [-10.3, -1.42, 31.05], [-12.83, 1.21, 30.92]], "largest_force_eV_per_A": 0.032}, "notes_on_the_results": {"warnings": ["Alone, the slab of RuSb₂ has states deep in its gap, as a face that isn't fully reconstructed does. Its bare levels, the dipole and the work may therefore be far from a real surface's, and so may the line-up where the crystals hardly bond.", "The Fermi level has reached r²SCAN's own conduction band, whose carriers hold it back, so the barriers are less sure. The edges are read just behind the relaxed atoms.", "A negative barrier's size isn't reliable, since the edges were corrected after the charge had settled, and the k-mesh misses the band's extremum. It means that there is little or no barrier, and that the other is about the gap."]}, "run_times": ["structure search with the learned potential PET-MAD and D3 (177 atoms): 248 s on 16 vCPUs (AMD EPYC).", "r²SCAN+rVV10 potentials and edges of a bulk crystal in our DFT code (6 atoms): 5 s on 16 vCPUs (AMD EPYC).", "HSE06 band edges of a bulk crystal in our DFT code (6 atoms): 38 s on 16 vCPUs (Intel Xeon).", "r²SCAN+rVV10 relaxation of a slab in our DFT code, 3 runs (72 to 177 atoms): 64 to 604 s each on 16 vCPUs (Intel Xeon).", "r²SCAN+rVV10 single point of a slab in our DFT code (177 atoms): 328 s on 60 vCPUs (Intel Xeon).", "r²SCAN+rVV10 single point of a slab in our DFT code, 2 runs (72 to 105 atoms): 47 to 255 s each on 16 vCPUs (Intel Xeon)."]}